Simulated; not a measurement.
{"property": "nucleation of a metal on a surface: a small cluster, flat against heaped", "metal": "Bi", "atoms": 6, "substrate": "monolayer MoSe₂", "series": ["Bi clusters on monolayer MoSe₂, by the number of atoms", "Clusters of 6 atoms on monolayer MoSe₂, by the metal", "Clusters of 6 Bi atoms, by the substrate"], "slab": "It's one free-standing layer. Its cell has 48 atoms.", "method": "Plane-wave PAW DFT, with a dipole correction, a 2×2 k-mesh and 0.03 eV of Gaussian smearing, from which the energies are extrapolated to none. r²SCAN+rVV10 (cutoff 450 eV) chose the structures. PBEsol (420 eV) and rev-vdW-DF2 (420 eV) relaxed those again wherever they give a value, with no wider search. Each of these has its own lattice constant. HSE06+D3(BJ) (420 eV) gives single points on r²SCAN+rVV10's structures. In the DFT code each final energy had a search for lower electronic states with collinear spins, which doesn't try every magnetic order. There is no spin–orbit, zero-point or thermal term, and no vibrations were calculated. The free atom is in each method's lowest state, which needn't be the real atom's.", "search": "The learned potentials PET-MAD-S v1.6.0 and PET-OMat-S v1.0.0 (with D3) and a third one relaxed 490 random, grown and altered starts, and any that split or came within 4.3 Å of its periodic image was dropped. r²SCAN+rVV10 at 450 eV on a 1×1 k-mesh shifted off Γ began to relax 19 of their low structures, and went on with 7, of which 4 had the full settings. A potential also chose some of the relaxations' steps, but every structure here ends on DFT's own forces (at most 0.06 eV/Å, or 0.08 in the other relaxed methods).", "definitions": "A cluster is heaped if an atom sits on top of others, or stands over 1.2 Å above one and clearly further from the slab, so an upright one counts. Any other is called flat, and can be tilted, puckered or even three-dimensional. Either may be a saddle. One under which a bond of the slab has parted counts apart, as reacted. Reactions, alloying and defects weren't searched for. But for their difference, the energies are of the lower of flat and heaped, and a positive binding is a gain.", "known_errors": "This method missed our own marks against measurements. In r²SCAN+rVV10, dimers' binding on metals had a median error of 47% (0.09 eV; always guessing the measured median gives 34%), too strong in 6 of 14, with the right sign in 10 of 11 changes over 0.1 eV. Lone atoms' binding, nearly all on metals, had a median error of 26% (0.53 eV; always guessing the measured median gives 15%), too strong in 21 of 26, with the right sign in 48 of 62 changes over 0.1 eV. Whether the flat cluster of six is the lower gave the observed wetting in 50 of 59 pairs, and wrongly said 'wets' in 9 and 'does not wet' in 0, while guessing that metals alone are wetted gets 50. No nitride, silica or passivated face was among these. A search of twice the effort from another seed, on 25 random pairs of this sort, ended over 0.1 eV lower for 8 of 129 structures and as much higher for 1 (by at most 1.2 eV, or 11% of that one's binding against free atoms). It found 6 forms that the first hadn't, and missed 3. With a denser mesh (and a metal one layer thicker) or a wider sheet, the binding per atom of 12 clusters of four against free atoms moved by at most 0.09 eV (2%). Heaped less flat moved by at most 0.11 eV (10% of its mean size), but for one case whose new search missed the lowest heap, by 2.0 eV.", "note": "Its flat form's atoms differ in height by 1.2 Å, so that form isn't a level layer.", "energies_eV": {"heaped less flat, for the whole cluster (positive if flat is lower)": {"r²SCAN+rVV10": -2.07, "rev-vdW-DF2": -1.84, "HSE06+D3(BJ)": -2.1}, "binding per atom, against lone adatoms": {"r²SCAN+rVV10": 1.77, "PBEsol": 2.11, "rev-vdW-DF2": 1.97, "HSE06+D3(BJ)": 1.8}, "binding of the last atom, against a lone adatom": {"r²SCAN+rVV10": 2.15, "PBEsol": 2.56, "rev-vdW-DF2": 2.36}, "binding per atom, against free atoms": {"r²SCAN+rVV10": 2.1, "PBEsol": 2.47, "rev-vdW-DF2": 2.38, "HSE06+D3(BJ)": 2.39}, "binding against two clusters, of 4 and 2 atoms": {"r²SCAN+rVV10": 1.39, "PBEsol": 1.48, "rev-vdW-DF2": 1.23, "HSE06+D3(BJ)": 1.49}, "binding against two clusters, of 3 and 3 atoms": {"r²SCAN+rVV10": 2.33, "PBEsol": 2.59, "rev-vdW-DF2": 2.27}}, "agreement_on_the_sign": {"heaped less flat, for the whole cluster (positive if flat is lower)": "all 3 methods agree", "binding per atom, against lone adatoms": "all 4 methods agree"}, "changes_of_form": ["In PBEsol the flat cluster became heaped."], "structures_in_r²SCAN+rVV10": {"surface_cell_ang": [[13.22, 0.0], [6.61, 11.44]], "flat": {"shape": "three-dimensional", "raised_atoms": 0, "distances_between_neighbours_ang": [2.85, 2.85, 2.92, 2.93, 3.02, 3.04, 3.12], "each_atom's_nearest_in_the_slab_ang": ["Se 4.34", "Se 4.02", "Se 4.16", "Se 4.35", "Se 3.07", "Se 3.03"], "heights_over_the_clean_slab's_highest_atom_but_H_ang": [4.01, 3.92, 4.04, 3.94, 2.89, 2.87], "largest_move_of_a_slab_atom_but_H_ang": 0.04, "bader_charge_e": 0.3, "atoms'_Hirshfeld_moments_muB": [0.1, 0.2, 0.3, 0.0, -0.2, -0.2], "moment_of_the_cell_muB": 0.0, "highest_filled_and_lowest_empty_level_on_the_mesh_from_the_vacuum_eV": [-4.39, -3.88], "binding_within_the_cluster_lifted_off_and_frozen_eV": 9.26, "binding_of_that_frozen_cluster_to_the_slab_eV": 1.3, "distance_to_its_periodic_image_ang": 5.0, "atoms_from_its_middle_ang": ["Bi 1.52 -1.30 0.39", "Bi 2.12 1.57 0.31", "Bi -2.03 1.46 0.43", "Bi -1.60 -1.43 0.33", "Bi -4.11 -0.10 -0.73", "Bi 4.10 -0.19 -0.74"], "nearest_slab_atoms_ang": ["Se 3.32 -0.53 -3.65", "Se -3.27 -0.53 -3.64"]}, "heaped": {"shape": "three-dimensional", "raised_atoms": 2, "distances_between_neighbours_ang": [3.02, 3.02, 3.02, 3.03, 3.03, 3.03, 3.03, 3.05, 3.05], "each_atom's_nearest_in_the_slab_ang": ["Se 3.63", "Se 3.66", "Se 6.06", "Se 3.63", "Se 3.65", "Se 6.12"], "heights_over_the_clean_slab's_highest_atom_but_H_ang": [3.28, 3.29, 5.91, 3.32, 3.31, 5.94], "largest_move_of_a_slab_atom_but_H_ang": 0.01, "bader_charge_e": 0.23, "atoms'_Hirshfeld_moments_muB": [0.0, 0.0, 0.0, 0.0, 0.0, 0.0], "moment_of_the_cell_muB": 0.0, "highest_filled_and_lowest_empty_level_on_the_mesh_from_the_vacuum_eV": [-4.94, -3.64], "binding_within_the_cluster_lifted_off_and_frozen_eV": 11.56, "binding_of_that_frozen_cluster_to_the_slab_eV": 1.07, "distance_to_its_periodic_image_ang": 9.1, "atoms_from_its_middle_ang": ["Bi 2.05 -0.60 -0.90", "Bi 0.61 2.05 -0.89", "Bi 1.35 0.72 1.74", "Bi -2.07 0.60 -0.85", "Bi -0.63 -2.05 -0.87", "Bi -1.31 -0.72 1.77"], "nearest_slab_atoms_ang": ["Se -0.83 1.34 -4.18", "Se 0.82 -1.52 -4.18", "Se -2.49 -1.53 -4.19", "Se 2.48 1.34 -4.18", "Se 0.82 4.20 -4.18", "Se -4.13 1.33 -4.17", "Se 4.13 -1.52 -4.18", "Se -0.84 -4.38 -4.17"]}}, "states_in_HSE06+D3(BJ)": {"flat": {"moment_of_the_cell_muB": 0.0, "highest_filled_and_lowest_empty_level_on_the_mesh_from_the_vacuum_eV": [-4.43, -3.76]}, "heaped": {"moment_of_the_cell_muB": 0.0, "highest_filled_and_lowest_empty_level_on_the_mesh_from_the_vacuum_eV": [-5.08, -3.48]}, "clean slab": {"band_edges_from_the_vacuum_on_a_3x3_mesh_through_Gamma_eV": [-5.72, -3.81]}, "D3's_part_of_heaped_less_flat_which_can_jump_with_coordination_eV": 0.26}, "lone_adatom": {"binding_against_the_free_atom_eV": {"r²SCAN+rVV10": 0.33, "PBEsol": 0.35, "rev-vdW-DF2": 0.41, "HSE06+D3(BJ)": 0.59}, "in_r²SCAN+rVV10": {"each_atom's_nearest_in_the_slab_ang": ["Se 3.54"], "heights_over_the_clean_slab's_highest_atom_but_H_ang": [2.98], "largest_move_of_a_slab_atom_but_H_ang": 0.01, "bader_charge_e": 0.12, "atoms'_Hirshfeld_moments_muB": [2.5], "moment_of_the_cell_muB": 3.0, "highest_filled_and_lowest_empty_level_on_the_mesh_from_the_vacuum_eV": [-5.11, -3.81]}}, "free_atom's_unpaired_electrons": {"r²SCAN+rVV10": 3.0, "PBEsol": 3.0, "rev-vdW-DF2": 3.0, "HSE06+D3(BJ)": 3.0}, "clean_slab_in_r²SCAN+rVV10": {"band_edges_from_the_vacuum_on_a_3x3_mesh_through_Gamma_eV": [-5.58, -4.01]}, "other_runs": "Those of the lone adatom, the clean slab and the other references are in this pair's record of two atoms, and each smaller cluster's in its own.", "run_times": ["relaxations with a learned potential, and not DFT, 5 runs (54 atoms): 1 to 19 s each on one shared H100.", "search for a cluster's structures on the learned potential PET-MAD-S v1.6.0 (54 atoms): 261 s on 8 vCPUs (Intel Xeon).", "search for a cluster's structures on the learned potential PET-OMat-S v1.0.0 (54 atoms): 266 s on 8 vCPUs (AMD EPYC).", "r²SCAN+rVV10 points of a first look at a cluster, in the DFT code, 9 runs (54 atoms): 11 to 14 s each on one H100.", "r²SCAN+rVV10 points of a first look at a cluster (first steps chosen on PET-MAD-S v1.6.0, corrected to them), in the DFT code, 3 runs (54 atoms): 17 to 20 s each on one H100.", "r²SCAN+rVV10 points of a first look at a cluster (first steps chosen on PET-OMat-S v1.0.0, corrected to them), in the DFT code, 7 runs (54 atoms): 17 to 22 s each on one H100.", "r²SCAN+rVV10 points that relax a cluster, in the DFT code, 5 runs (54 atoms): 8 to 24 s each on one H100.", "r²SCAN+rVV10 points that relax a cluster (first steps chosen on PET-OMat-S v1.0.0, corrected to them), in the DFT code (54 atoms): 14 s on one H100.", "r²SCAN+rVV10 points that relax a cluster, with the search for lower states, in the DFT code, 3 runs (54 atoms): 21 to 64 s each on one H100.", "r²SCAN+rVV10 points that relax a cluster, with the search for lower states (first steps chosen on PET-OMat-S v1.0.0, corrected to them), in the DFT code (54 atoms): 26 s on one H100.", "PBEsol points that relax a cluster, with the search for lower states, in the DFT code (54 atoms): 51 s on one H100.", "rev-vdW-DF2 points that relax a cluster, with the search for lower states, in the DFT code (54 atoms): 21 s on one H100.", "HSE06+D3(BJ) single point of a cluster on its slab, with the search for lower states, in the DFT code, 2 runs (54 atoms): 47 to 75 s each on one H100.", "r²SCAN+rVV10 single points of a cluster lifted off its slab, with the search for lower states, in the DFT code, 2 runs (6 atoms): 10 to 12 s each on one H100.", "PBEsol points that relax a cluster, with the search for lower states (first steps chosen on PET-OMat-S v1.0.0, corrected to them), in the DFT code (54 atoms): 17 s on one H100.", "rev-vdW-DF2 points that relax a cluster, with the search for lower states (first steps chosen on PET-OMat-S v1.0.0, corrected to them), in the DFT code (54 atoms): 19 s on one H100."]}